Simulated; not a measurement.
{"film": "amorphous In–Si–Zn oxide (In:Si:Zn = 3:1:2)", "defect": "an oxygen vacancy", "series": "Oxygen vacancies in amorphous In–Si–Zn oxide (In:Si:Zn = 3:1:2), from site to site", "method": "Plane-wave PAW DFT in our DFT code, at the one k-point (¼, ¼, ¼) and at the film's own fixed lattice. r²SCAN found the structures, with the middle of a smooth cutoff at 330 eV in the searches and then at 540 eV. HSE06, DD-PBE0 and HISS are single points at those structures, at 510 eV. DD-PBE0 has 1/ε∞ = 0.282 of exact exchange, by the film's calculated ε∞, and HISS is a double range-separated hybrid. An even number of electrons was relaxed without spin, and then tested for a lower magnetic state in r²SCAN, but in the hybrids only at saddles with a narrow gap. \"HSE06, relaxed\" is no single point, but has each structure converged again in HSE06. At each charge DFT relaxed starting structures about the site, and for a full shell that stayed there a learned potential proposed more. The lowest form at the site was taken, which needn't be the lowest in the cell. Where hops were searched, it then settled, step by step, into any lower minimum that it reaches with its electrons kept, either over less than 0.2 eV or, if that minimum is no hop away, by a way no higher than its lowest hop. Values are for the settled form unless they say otherwise. A vacancy lies at that O site of the perfect film which is left over when all O are matched to those by the least movement, so it can move while trapped electrons stay on some of the same metals. An ionised one often settles at another site, and its main level then includes that move. Annealing, which wasn't done, would let an ionised one find lower sites and the glass close up further about it, and so raise its levels. Where no other start held two electrons, some moved metals or an O by 1 to 3 Å to make room for them, and how fast such a form arises is unknown. A hop moves an O or H by over 1.5 Å to another site, or changes what an H is bonded to. It keeps any trapped electrons at every minimum and saddle on its way, and in r²SCAN has a barrier back of at least 0.15 eV. Its barrier is r²SCAN's highest saddle over the start, with no zero-point energy or correction for images. Where it has several, those within 0.1 eV of that one were tested too, and some lower ones, as where its prefactor is large. Its rate adds the waiting time over any of them that lengthens the wait by a quarter or more in some method. An untested one may still be the slowest. A rate is along that one way, and counts no time in any minimum but the start. A hop's end may fall further. A single hop may be undone, so these aren't the activation energies of diffusion. Climbing-image nudged elastic bands (NEBs) ran towards the likeliest neighbouring minima. A saddle was sought at each hump, and any that converged was relaxed down both sides, until saddles, or NEBs with no hump, joined the two ends, or a few rounds had run. The lowest hops found are given, with each sort of end in turn. Rates are from harmonic transition-state theory with quantum modes and no thermal expansion, times Skodje and Truhlar's tunnelling factor for a parabolic barrier. A prefactor is one saddle's rate divided by exp(−barrier/kT), so it includes the zero-point energy, which the barrier leaves out. Every method's rate has r²SCAN's prefactor, in which any other mode within 15 cm⁻¹ of zero counts as 15. The modes are the whole cell's, at the lower cutoff. Structures and charges are r²SCAN's. A metal counts as bonded to O and to H within 2.65 and 2.45 Å for In, 2.15 and 1.95 Å for Si and 2.5 and 2.25 Å for Zn. A bond to O is broken or made if it passes that by 0.15 Å on both sides. Coordinates are in Å from the O, the vacant site, the H or the middle of two H.", "film's_making": "The film is modelled by 6 cubic and periodic cells of 145 atoms, with no surface and no hydrogen of their own. They're fully oxidised (In at +3, Si at +4, Zn at +2), so no cation dopes them, and they have no carriers. A learned potential cooled each from a melt, at 30 K/ps from 1,900 to 700 K, at no pressure. Its cations began mixed at random, and cells so small can't show whether they would separate. r²SCAN relaxed the cells to zero pressure, though a cube keeps a shear stress, mostly of 1 to 2 GPa, and aged them: it put a vacancy (neutral, and +2) or a proton at each O, or a hydride beside each metal atom, relaxed, undid that and relaxed again, and kept forms that were over 0.04 eV lower with no O–O or metal–metal bond. A wider search can still find lower ones. A sputtered or ALD film isn't made so, and its structure may differ.", "known_errors": "A random sample of defects was repeated, across some tens of amorphous oxides of In or Sn with various other cations. At the same structures, 55 r²SCAN barriers differed in VASP by 0.04 eV (root mean square; 5% of their mean). Against the RPA at the same structures, 227 barriers differed by 14% of their mean in r²SCAN, 8% in HSE06, 7% in DD-PBE0 and 18% in HISS (root mean squares). On average r²SCAN's were 7% lower, and HISS's 7% higher. The following tests are of the same methods in amorphous In–Ga–Zn oxides, and not in this film. At 34 sites r²SCAN's search was repeated with twice the effort and another seed. Of their 50 lowest barriers, 37 stayed within 0.05 eV. The rest moved by a median of 24%, and three several-fold, mostly as the defect began in another form. At the full cutoff and with opposite finite differences, 12 hops' r²SCAN prefactors moved by 0.08 of a decade (root mean square; 20%), but the harmonic approximation itself wasn't tested. Converged again in cells eight times as large, in r²SCAN at the lower cutoff, 61 barriers moved by 0.10 eV (root mean square; 12% of their mean), and most where the defect rearranges the film widely. Nine more had saddles whose filled level lay over r²SCAN's conduction edge or within 0.3 eV of it, and at least four of those ionised. Even with their electrons kept at the defect, the nine fell by 25% on average (17% in HSE06 at those structures), and two by over 75%. ", "lab_check": "Nothing that this method gives for defects in this film has been checked against measurements. Against six measured amorphous oxides with Sn or Mg, HSE06's gaps were on average 31% too narrow, and HISS's and DD-PBE0's 12 and 15% off (root mean squares). What follows is of the same method in oxides of In, Ga and Zn alone. We found no measured barrier or rate that is known to be this defect's, so these values are unchecked. Models of films' anneals and transistors' drift that were built on like calculations have missed their tests against measurements.", "cell": {"atoms": "In30 Si10 Zn20 O85", "side_Å": 12.19, "film's_density_g/cm³": 5.81}, "site": "cell 4, site 113 (InZn3), an O that was chosen at random, apart from its cell's others", "charges": [{"charge": "+2", "start": {"vacant_O_site_in_the_perfect_film": {"its_metals_(and_how_many_O_each_has)": "Zn at 1.92 Å (4 O), Zn at 2.06 Å (5 O), Zn at 2.06 Å (5 O), In at 2.15 Å (6 O)", "Bader_charge_e": -1.29, "electron's_potential_energy_over_the_mean_at_O_eV": 0.39}}, "search": "14 relaxations at neighbouring places, 20 NEBs and 23 saddles", "hops": [{"hop": "the vacancy moves", "saddles_on_the_way": 5, "at_the_highest": "a rearrangement on the way", "film's_change": {"furthest_move": "O by 2.80 Å", "move_over_0.5_Å": "5 O and 6 Zn", "bonds_broken": "3 In–O and 6 Zn–O", "bonds_made": "2 In–O and 8 Zn–O"}, "saddle": {"its_unstable_mode_moves_most": "O", "moving_O's_metals": "Zn at 2.04 Å (5 O), In at 2.30 Å (5 O), Zn at 2.45 Å (4 O), In at 2.49 Å (6 O)", "atoms_within_3.5_Å_of_the_moving_O_xyz": "O 0.00 0.00 0.00; Zn -1.30 0.72 1.40; In 0.50 2.13 -0.69; Zn -0.65 -1.83 -1.50; In 1.87 0.31 1.61; Zn -0.04 -2.16 1.39; O 1.92 -1.73 1.25; O -1.30 -1.06 2.37; O -0.97 2.69 0.60; Zn 2.44 -1.43 -0.78; O 2.45 1.61 -0.35; O 0.93 -2.73 -0.94; O -0.42 1.77 -2.52; O 1.40 2.39 2.04; O 2.21 -0.55 -2.59", "imaginary_wavenumber_cm⁻¹": 125}, "end": {"metals_about_the_emptied_site": "In2Zn2"}, "end_over_the_start_eV": {"r²SCAN": -1.19, "HSE06": -1.21, "DD-PBE0": -1.19, "HISS": -1.11, "HSE06, relaxed": -1.21}, "barrier_eV": {"r²SCAN": 0.37, "HSE06": 0.46, "DD-PBE0": 0.51, "HISS": 0.73, "HSE06, relaxed": 0.48}, "barrier's_range_across_methods": {"eV": 0.36, "percent_of_their_mean": 70}, "zero-point_change_eV": -0.08, "rates": {"100 °C": {"prefactor_THz": 5.4, "log10_of_the_rate_per_second": {"r²SCAN": 7.7, "HSE06": 6.5, "DD-PBE0": 5.8, "HISS": 2.9, "HSE06, relaxed": 6.3}, "range_in_decades": 4.8}, "250 °C": {"prefactor_THz": 3.7, "log10_of_the_rate_per_second": {"r²SCAN": 9.0, "HSE06": 8.1, "DD-PBE0": 7.6, "HISS": 5.5, "HSE06, relaxed": 8.0}, "range_in_decades": 3.4}, "400 °C": {"prefactor_THz": 3.2, "log10_of_the_rate_per_second": {"r²SCAN": 9.7, "HSE06": 9.0, "DD-PBE0": 8.7, "HISS": 7.0, "HSE06, relaxed": 8.9}, "range_in_decades": 2.7}}}, {"hop": "the vacancy moves", "saddles_on_the_way": 1, "film's_change": {"furthest_move": "O by 2.09 Å", "move_over_0.5_Å": "3 O and 2 Zn", "bonds_broken": "3 In–O", "bonds_made": "1 In–O and 3 Zn–O"}, "saddle": {"its_unstable_mode_moves_most": "O", "moving_O's_metals": "Zn at 1.93 Å (4 O), Zn at 1.99 Å (3 O), In at 2.21 Å (5 O)", "atoms_within_3.5_Å_of_the_moving_O_xyz": "O 0.00 0.00 0.00; Zn -0.77 -1.28 -1.22; Zn 1.88 -0.60 0.29; In -0.96 0.87 1.80; O -0.60 2.52 0.48; In -1.41 1.87 -1.36; O -2.47 -0.31 -1.15; Zn 1.40 2.40 0.49; O 2.27 0.65 1.64; O 1.55 -2.46 0.58; In -0.37 -2.41 1.90; O -0.29 -0.58 3.12; O 0.56 -2.14 -2.32; O -1.01 -3.16 -0.12", "imaginary_wavenumber_cm⁻¹": 77}, "end": {"metals_about_the_emptied_site": "In3Zn"}, "end_over_the_start_eV": {"r²SCAN": -0.57, "HSE06": -0.59, "DD-PBE0": -0.56, "HISS": -0.46, "HSE06, relaxed": -0.57}, "barrier_eV": {"r²SCAN": 0.38, "HSE06": 0.44, "DD-PBE0": 0.47, "HISS": 0.6, "HSE06, relaxed": 0.47}, "barrier's_range_across_methods": {"eV": 0.23, "percent_of_their_mean": 48}, "zero-point_change_eV": -0.07, "rates": {"100 °C": {"prefactor_THz": 59.0, "log10_of_the_rate_per_second": {"r²SCAN": 8.7, "HSE06": 7.8, "DD-PBE0": 7.4, "HISS": 5.6, "HSE06, relaxed": 7.4}, "range_in_decades": 3.1}, "250 °C": {"prefactor_THz": 45.0, "log10_of_the_rate_per_second": {"r²SCAN": 10.0, "HSE06": 9.4, "DD-PBE0": 9.1, "HISS": 7.8, "HSE06, relaxed": 9.1}, "range_in_decades": 2.2}, "400 °C": {"prefactor_THz": 40.0, "log10_of_the_rate_per_second": {"r²SCAN": 10.8, "HSE06": 10.3, "DD-PBE0": 10.0, "HISS": 9.1, "HSE06, relaxed": 10.1}, "range_in_decades": 1.7}}}, {"hop": "the vacancy moves", "saddles_on_the_way": 3, "film's_change": {"furthest_move": "O by 2.71 Å", "move_over_0.5_Å": "5 O and 3 Zn", "bonds_broken": "3 In–O and 4 Zn–O", "bonds_made": "1 In–O and 6 Zn–O"}, "saddle": {"its_unstable_mode_moves_most": "O", "moving_O's_metals": "Zn at 1.87 Å (4 O), In at 1.99 Å (5 O), In at 2.47 Å (5 O)", "atoms_within_3.5_Å_of_the_moving_O_xyz": "O 0.00 0.00 0.00; Zn 0.06 -1.55 1.05; In -0.27 1.78 0.84; In -2.35 -0.16 -0.74; O -1.42 1.66 -1.39; O -1.64 -2.05 -0.08; Zn 2.62 -1.18 -0.27; O 1.41 -2.65 0.19; O 2.01 -1.05 -2.03; Si -0.41 1.60 -2.70; O 1.12 1.92 -2.26; O -0.40 -1.47 2.85; O 0.38 1.67 2.87; O 0.79 3.36 -0.04", "imaginary_wavenumber_cm⁻¹": 127}, "end": {"metals_about_the_emptied_site": "In2Zn2"}, "end_over_the_start_eV": {"r²SCAN": -1.14, "HSE06": -1.25, "DD-PBE0": -1.25, "HISS": -1.29, "HSE06, relaxed": -1.23}, "barrier_eV": {"r²SCAN": 0.5, "HSE06": 0.43, "DD-PBE0": 0.42, "HISS": 0.42, "HSE06, relaxed": 0.44}, "barrier's_range_across_methods": {"eV": 0.08, "percent_of_their_mean": 19}, "zero-point_change_eV": -0.02, "rates": {"100 °C": {"prefactor_THz": 4.6, "log10_of_the_rate_per_second": {"r²SCAN": 5.9, "HSE06": 6.9, "DD-PBE0": 7.0, "HISS": 7.0, "HSE06, relaxed": 6.7}, "range_in_decades": 1.1}, "250 °C": {"prefactor_THz": 4.5, "log10_of_the_rate_per_second": {"r²SCAN": 7.8, "HSE06": 8.5, "DD-PBE0": 8.6, "HISS": 8.6, "HSE06, relaxed": 8.4}, "range_in_decades": 0.8}, "400 °C": {"prefactor_THz": 4.5, "log10_of_the_rate_per_second": {"r²SCAN": 8.9, "HSE06": 9.5, "DD-PBE0": 9.5, "HISS": 9.5, "HSE06, relaxed": 9.3}, "range_in_decades": 0.6}}}]}, {"charge": "0", "start": {"vacant_O_site_in_the_perfect_film": {"its_metals_(and_how_many_O_each_has)": "Zn at 1.92 Å (4 O), Zn at 2.06 Å (5 O), Zn at 2.06 Å (5 O), In at 2.15 Å (6 O)", "Bader_charge_e": -1.29, "electron's_potential_energy_over_the_mean_at_O_eV": 0.39}, "trapped_electrons": {"of_the_highest_filled_level": "In with 4 O has 18% (and gains 0.59 e), Zn with 3 O has 15% (and gains 0.34 e), Zn with 3 O has 12% (and gains 0.32 e)", "closest_of_those_metals": "Zn–Zn at 2.50 Å, against 2.78 in the perfect film"}}, "search": "15 relaxations at neighbouring places, 21 NEBs and 26 saddles", "ionising": "It can give electrons to the conduction band. In r²SCAN the lowest such way found has its top 0.58 eV over the start. That is only an upper bound, and has no rate, since the band lies well over its true edge at this k-point. That way is lower than any hop that was found at this charge, so in r²SCAN it would probably ionise first.", "hops": [{"hop": "the vacancy moves", "saddles_on_the_way": 3, "film's_change": {"furthest_move": "O by 3.96 Å", "move_over_0.5_Å": "3 O and 4 Zn", "bonds_broken": "3 In–O and 4 Zn–O", "bonds_made": "3 In–O and 8 Zn–O"}, "saddle": {"its_unstable_mode_moves_most": "O", "moving_O's_metals": "Zn at 1.92 Å (4 O), Zn at 2.14 Å (4 O), In at 2.16 Å (6 O), In at 2.34 Å (5 O)", "atoms_within_3.5_Å_of_the_moving_O_xyz": "O 0.00 0.00 0.00; Zn 0.25 -0.81 1.72; Zn -0.43 2.09 0.05; In -2.04 -0.53 -0.47; In 2.13 0.91 -0.35; O -1.26 1.38 -1.73; O -1.78 -0.71 1.71; O 1.38 0.66 -2.37; O 2.63 -1.11 0.13; Si -0.11 1.01 -2.85; O 0.16 0.74 3.15; O -1.64 2.56 1.50", "imaginary_wavenumber_cm⁻¹": 69}, "end": {"trapped_electrons": {"of_the_highest_filled_level": "Zn with 3 O has 17% (and gains 0.43 e), In with 4 O has 15% (and gains 0.52 e), In with 5 O has 6% (and gains 0.22 e)", "closest_of_those_metals": "Zn–In at 2.75 Å, against 3.38 in the perfect film"}, "metals_about_the_emptied_site": "In2Zn2"}, "end_over_the_start_eV": {"r²SCAN": -0.39, "HSE06": -0.33, "DD-PBE0": -0.29, "HISS": -0.09, "HSE06, relaxed": -0.34}, "barrier_eV": {"r²SCAN": 2.62, "HSE06": 2.89, "DD-PBE0": 3.03, "HISS": 3.54}, "barrier's_range_across_methods": {"eV": 0.92, "percent_of_their_mean": 31}, "zero-point_change_eV": -0.12, "rates": {"100 °C": {"prefactor_THz": 4200.0, "log10_of_the_rate_per_second": {"HSE06": -23.4, "DD-PBE0": -25.3, "HISS": -32.2}, "range_in_decades": 8.8}, "250 °C": {"prefactor_THz": 2600.0, "log10_of_the_rate_per_second": {"HSE06": -12.4, "DD-PBE0": -13.8, "HISS": -18.7}, "range_in_decades": 6.3}, "400 °C": {"prefactor_THz": 2100.0, "log10_of_the_rate_per_second": {"HSE06": -6.3, "DD-PBE0": -7.4, "HISS": -11.2}, "range_in_decades": 4.9}}, "notes": ["At the saddle, in r²SCAN and relaxed HSE06, the highest filled level lies over the conduction edge or within 0.3 eV of it, so in a larger cell the band may take its electrons.", "At the saddle, relaxing in HSE06 led to another structure, with a move of 0.9 Å, so that has no value.", "Its prefactor is unusually large, as the modes are much softer at the saddle. The harmonic rate may be too high, or another of its saddles may limit it."]}], "notes": ["The search went on past any minimum in which its electrons stayed on the same two metals, or in the same lone pair of a Sn, Sb or Ge, and counted that as its own site."]}], "note_on_the_runs": "A run of rough relaxations has up to four, with the time of all and the steps of the longest.", "run_times": ["rough r²SCAN relaxations of a search, in our DFT code, 8 runs (144 atoms): 314 to 737 s each on 4 vCPUs (AMD EPYC, Intel Xeon).", "rough r²SCAN bands, with their saddles and descents, in our DFT code, 41 runs (144 atoms): 112 to 5,119 s each on 4 vCPUs (AMD EPYC, Intel Xeon).", "r²SCAN saddle search and single point, in our DFT code, 5 runs (144 atoms): 147 to 567 s each on 8 vCPUs (AMD EPYC, Intel Xeon).", "single points in HSE06, DD-PBE0, HISS, with the search for lower states, in our DFT code, 8 runs (144 atoms): 36 to 85 s each on one H100.", "HSE06 saddle search and single point, in our DFT code, 4 runs (144 atoms): 25 to 59 s each on one H100.", "r²SCAN relaxation and single point, in our DFT code, 4 runs (144 atoms): 134 to 477 s each on 8 vCPUs (AMD EPYC, Intel Xeon).", "HSE06 relaxation and single point, in our DFT code, 4 runs (144 atoms): 20 to 23 s each on one H100.", "the whole cell's rough r²SCAN force constants, by finite differences, in our DFT code, 8 runs (144 atoms): 115 to 141 s each on one H100.", "single points in r²SCAN, HSE06, DD-PBE0, HISS, with the search for lower states, in our DFT code, 4 runs (144 atoms): 38 to 43 s each on one H100."]}